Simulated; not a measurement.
{"formula": "Sr2ZnO3", "space_group": "Pnma", "property": "Raman spectrum", "method": {"name": "harmonic modes at Γ, from force constants, Born charges and Raman tensors by perturbation theory in r²SCAN, with Placzek's formula for a powder's areas at 532 nm and 300 K, off resonance", "program": "The DFT code, with our own scripts for the modes, their symmetries and their areas", "known_error": "In our tests on 40 insulators, half of 110 measured Raman lines were met within 1.4%, and nine in ten within 7%; the line of largest area was the one that is measured strongest in 8 of 10 crystals (whose spectra we took from memory), and no efficiency was set against a measured one."}, "notes": ["Strongest means of largest area. Widths aren't calculated, and a narrow line may stand taller.", "Only a few kinds of bond are examined in naming a mode's motion, so it may also stretch others.", "The remaining notes are on the crystal's structure and ground state.", "The gap in r²SCAN is typically 20 to 30% too narrow, by our tests."], "caution": "Some of these results are doubtful; see the notes after them.", "structure": {"cell": {"a": 7.222, "b": 3.485, "c": 13.917}, "sites": [["Sr", "4c", 0.0912, 0.25, 0.2175], ["Sr", "4c", 0.2196, 0.25, 0.9514], ["Zn", "4c", 0.1121, 0.25, 0.6248], ["O", "4c", 0.0197, 0.25, 0.4], ["O", "4c", 0.1655, 0.25, 0.7667], ["O", "4c", 0.363, 0.25, 0.5711]], "relaxed_in": "r²SCAN", "starting_structure": "a guess, made by putting other elements into another crystal's structure, and relaxing or resizing it with learned potentials"}, "values": {"lines_allowed_by_symmetry": 36, "strongest_line_cm-1": 530, "strongest_line_percent_of_area": 11, "strongest_line_efficiency_1e-9_per_cm_per_sr": 14, "total_efficiency_1e-9_per_cm_per_sr": 130, "lines": [{"frequency_cm-1": 57, "symmetry": "Ag", "area_percent_of_strongest": 20, "kinetic_energy_and_motion": "Sr 67%, Zn 20%"}, {"frequency_cm-1": 69, "symmetry": "B1g", "area_percent_of_strongest": 21, "kinetic_energy_and_motion": "Sr 60%, Zn 27%"}, {"frequency_cm-1": 88, "symmetry": "B2g", "area_percent_of_strongest": 2, "kinetic_energy_and_motion": "Sr 53%, Zn 41%"}, {"frequency_cm-1": 102, "symmetry": "B3g", "area_percent_of_strongest": 28, "kinetic_energy_and_motion": "Sr 80%"}, {"frequency_cm-1": 105, "symmetry": "B1g", "area_percent_of_strongest": "<1", "kinetic_energy_and_motion": "Sr 92%"}, {"frequency_cm-1": 108, "symmetry": "Ag", "area_percent_of_strongest": 62, "kinetic_energy_and_motion": "Sr 57%, Zn 36%"}, {"frequency_cm-1": 109, "symmetry": "B2g", "area_percent_of_strongest": "<1", "kinetic_energy_and_motion": "Sr 80%"}, {"frequency_cm-1": 121, "symmetry": "B3g", "area_percent_of_strongest": 5, "kinetic_energy_and_motion": "Sr 99%"}, {"frequency_cm-1": 124, "symmetry": "Ag", "area_percent_of_strongest": 47, "kinetic_energy_and_motion": "Sr 93%"}, {"frequency_cm-1": 140, "symmetry": "B3g", "area_percent_of_strongest": 2, "kinetic_energy_and_motion": "Zn 76%, Sr 15%"}, {"frequency_cm-1": 141, "symmetry": "B2g", "area_percent_of_strongest": "<1", "kinetic_energy_and_motion": "Sr 52%, Zn 40%"}, {"frequency_cm-1": 154, "symmetry": "Ag", "area_percent_of_strongest": 43, "kinetic_energy_and_motion": "Sr 65%, Zn 29%"}, {"frequency_cm-1": 157, "symmetry": "B1g", "area_percent_of_strongest": 14, "kinetic_energy_and_motion": "Zn 59%, Sr 35%"}, {"frequency_cm-1": 170, "symmetry": "Ag", "area_percent_of_strongest": 20, "kinetic_energy_and_motion": "Zn 45%, Sr 39%, O 16%"}, {"frequency_cm-1": 174, "symmetry": "B2g", "area_percent_of_strongest": "<1", "kinetic_energy_and_motion": "Sr 62%, Zn 27%"}, {"frequency_cm-1": 190, "symmetry": "B2g", "area_percent_of_strongest": 9, "kinetic_energy_and_motion": "Sr 62%, Zn 26%"}, {"frequency_cm-1": 209, "symmetry": "Ag", "area_percent_of_strongest": 12, "kinetic_energy_and_motion": "Sr 60%, O 25%"}, {"frequency_cm-1": 215, "symmetry": "B2g", "area_percent_of_strongest": 26, "kinetic_energy_and_motion": "Sr 68%, Zn 21%"}, {"frequency_cm-1": 256, "symmetry": "B1g", "area_percent_of_strongest": "<1", "kinetic_energy_and_motion": "O 90%"}, {"frequency_cm-1": 276, "symmetry": "B2g", "area_percent_of_strongest": 4, "kinetic_energy_and_motion": "O 90%"}, {"frequency_cm-1": 278, "symmetry": "B3g", "area_percent_of_strongest": 56, "kinetic_energy_and_motion": "O 96%"}, {"frequency_cm-1": 280, "symmetry": "B1g", "area_percent_of_strongest": 27, "kinetic_energy_and_motion": "O 94%"}, {"frequency_cm-1": 286, "symmetry": "B3g", "area_percent_of_strongest": 2, "kinetic_energy_and_motion": "O 96%"}, {"frequency_cm-1": 292, "symmetry": "Ag", "area_percent_of_strongest": 14, "kinetic_energy_and_motion": "O 78%, Zn 16%"}, {"frequency_cm-1": 304, "symmetry": "Ag", "area_percent_of_strongest": 43, "kinetic_energy_and_motion": "O 89%"}, {"frequency_cm-1": 319, "symmetry": "Ag", "area_percent_of_strongest": 69, "kinetic_energy_and_motion": "O 91%"}, {"frequency_cm-1": 328, "symmetry": "B2g", "area_percent_of_strongest": 4, "kinetic_energy_and_motion": "O 79%"}, {"frequency_cm-1": 389, "symmetry": "Ag", "area_percent_of_strongest": 63, "kinetic_energy_and_motion": "O 86%"}, {"frequency_cm-1": 389, "symmetry": "B2g", "area_percent_of_strongest": 28, "kinetic_energy_and_motion": "O 94%"}, {"frequency_cm-1": 413, "symmetry": "B3g", "area_percent_of_strongest": "<1", "kinetic_energy_and_motion": "O 92%; stretches Zn–O"}, {"frequency_cm-1": 413, "symmetry": "B1g", "area_percent_of_strongest": 74, "kinetic_energy_and_motion": "O 92%; stretches Zn–O"}, {"frequency_cm-1": 423, "symmetry": "Ag", "area_percent_of_strongest": 72, "kinetic_energy_and_motion": "O 91%; stretches Zn–O"}, {"frequency_cm-1": 447, "symmetry": "B2g", "area_percent_of_strongest": "<1", "kinetic_energy_and_motion": "O 94%"}, {"frequency_cm-1": 519, "symmetry": "B2g", "area_percent_of_strongest": 2, "kinetic_energy_and_motion": "O 94%; stretches Zn–O"}, {"frequency_cm-1": 525, "symmetry": "B2g", "area_percent_of_strongest": 4, "kinetic_energy_and_motion": "O 88%; stretches Zn–O"}, {"frequency_cm-1": 530, "symmetry": "Ag", "area_percent_of_strongest": 100, "kinetic_energy_and_motion": "O 95%; stretches Zn–O"}], "optical_modes_by_where_symmetry_allows_them": {"Raman": "12Ag + 6B1g + 12B2g + 6B3g", "infrared": "11B1u + 5B2u + 11B3u", "neither Raman nor infrared": "6Au"}, "mean_electronic_permittivity": 3.77}, "ground_state": {"method": "r²SCAN", "program": "dft", "energy_above_hull_meV_per_atom": 6, "magnetic_order": "none"}, "notes_on_the_results": {"notes": ["The line at 413 cm⁻¹ is 74% as strong as the strongest, so the calculation's error could make them change places.", "In the vibration at 530 cm⁻¹, with the largest move of an atom taken as 0.1 Å, the first-order changes of length include +0.01 to +0.11 Å for Zn–O (1.96 to 2.02 Å long, and changing most at 1.96) and −0.09 to +0.03 Å for Sr–O (2.48 to 2.70 Å long, and changing most at 2.59).", "For the three strongest lines, the sites with at least 15% of the kinetic energy are: O3 (72%) and O2 (17%) in the Ag line at 530 cm⁻¹; O1 (89%) in the B1g line at 413 cm⁻¹; O2 (48%), O1 (23%) and O3 (21%) in the Ag line at 423 cm⁻¹. An element's sites are numbered in the structure's order.", "A separate calculation of its harmonic spectrum, by frozen waves, found no imaginary mode at its own wavevectors."]}, "run_times": {"this_property": ["r²SCAN DFPT Γ-point phonons, permittivity and Born charges with their ground state (24 atoms, 30 k-points, further k-points of its own for the field's response): 78 s on 16 vCPUs (AMD EPYC).", "r²SCAN DFPT Raman tensors and χ⁽²⁾ with their ground state (24 atoms, 30 k-points, 56-point k-mesh for the density and further k-points of its own for the field's response): 2.1 min on 16 vCPUs (AMD EPYC).", "Together these used 54 vCPU-minutes."]}}